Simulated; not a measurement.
{"formula": "Ag2ZnGeSe4", "space_group": "I-4", "property": "Bader charges", "method": {"name": "r²SCAN, with Bader's analysis of the density", "program": "our DFT code", "known_error": "In our tests on over 100 crystals, our DFT code's and VASP's mean charges of an element differed by 0.01 e in the median, and by about 0.3 e at most, in perchlorates, where our DFT code's match a calculation with all the electrons."}, "notes": ["A Bader charge is not an oxidation state: in a salt it's usually smaller, and in an alloy it also counts how the atoms share the space.", "Our own script averages the atoms' charges, and gives any maximum of the density on a bond between two like atoms of a non-metal or metalloid to those atoms.", "The remaining notes are on the crystal's structure and ground state.", "r²SCAN puts Cu's and Ag's filled d levels too high, so such a compound's gap is typically 0.6 to 1.1 eV too narrow, and can close."], "values": {"mean_charges_e": {"Ag": 0.35, "Zn": 0.82, "Ge": 1.04, "Se": -0.64}, "mean_basin_volumes_Å3": {"Ag": 23.5, "Zn": 14.9, "Ge": 16.2, "Se": 30.2}}, "structure": {"cell": {"a": 6.007, "c": 11.011}, "sites": [["Ag", "2a", 0, 0, 0], ["Ag", "2c", 0, 0.5, 0.25], ["Zn", "2b", 0, 0, 0.5], ["Ge", "2d", 0, 0.5, 0.75], ["Se", "8g", 0.2171, 0.2576, 0.6261]], "relaxed_in": "r²SCAN", "starting_structure": "a guess, made by putting other elements into another crystal's structure, and relaxing or resizing it with learned potentials"}, "ground_state": {"method": "r²SCAN", "program": "our DFT code", "energy_above_hull_meV_per_atom": 0, "magnetic_order": "none"}, "run_times": {"this_property": ["Our DFT code, r²SCAN single point with Bader charges (8 atoms, 200 k-points): 12 s on 4 vCPUs (AMD EPYC)."]}}